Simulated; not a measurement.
{"property": "energy of slip along a plane", "host": "AlAs", "host_structure": "zinc-blende", "slip": "slip by 1/2[1 -1 0] on (1 1 1), in the shuffle set", "condition": "10×10²⁰ free electrons per cm³", "series": ["The slip by 1/2[1 -1 0] on (1 1 1), in the shuffle set in zinc-blende AlAs, by free carriers"], "definition": "It's the generalised stacking-fault energy: the excess over the perfect crystal, for each unit of area, as the crystal above a plane slips on that below. Its highest value is the unstable fault energy, and isn't a dislocation's Peierls barrier. On the straight path the atoms and the cell relax only along the normal. Its second half mirrors its first. On the free path they also relax sideways, at right angles to the vector. No atom relaxes along the vector, and the plane keeps its smallest cell, so a lower route may exist. The carriers have a uniform background of opposite charge in place of dopants, in the neutral crystal's lattice. The smearing weakens their binding, and a deep level can draw only on the carriers of this short cell.", "method": "r²SCAN, with plane waves and PAW, in a leaning periodic cell of 14 atoms with no vacuum, and one slip plane in its 23 Å. The learned potential PET-MAD mapped 165 shifts, up to 1.4 Å to either side of the straight path, in the unstrained neutral crystal. Its lowest route gave the free path's starts. The plane waves faded out smoothly about a cutoff of 390 eV, with Gaussian smearing of 0.1 eV, and energies are taken to zero width. It was relaxed on 9×9×1 k-points, and its energy is on 20×20×2. The DFT code's search for lower electronic states ran on each final structure, and included magnetic ones. HSE06, PBEsol and LDA repeated the highest points as single points on r²SCAN's structures, at 300, 300 and 300 eV. The structures were scaled by 0.999 for PBEsol and 0.991 for LDA, which brings the pure host to that functional's own volume. HSE06 took the coarser mesh, and its energies add r²SCAN's change from that to the finer one. There is no spin–orbit coupling, and no vibration or temperature. Neighbours are listed out to 3.00 Å, or to 1.22 times the nearest one's distance if that is more.", "known_errors": "The energy of slip hasn't been checked against measurements. Cells half as long again moved six curves' tops by 0.3% on average. A search on a wider grid, with about four times the points, found no lower unbroken path for any of 20 curves drawn at random. The effect of strain or of carriers hasn't been checked against measurements.", "geometry_r2SCAN": {"vector_in_the_printed_cells_ang": [2.008, -3.478, 0.0], "its_length_ang": 4.016, "gap_between_the_atomic_planes_ang": 2.459}, "straight_path": {"highest_energy_mJ_per_m2": {"r2SCAN": 1058, "HSE06": 1039, "PBEsol": 875, "LDA": 913}, "agreement": "The methods agree on the sign. They span 183, or 19% of their mean size.", "its_share_of_the_vector": 0.5, "steepest_slope_r2SCAN_GPa": 8.53, "curve_r2SCAN": {"share_of_the_vector": [0.071, 0.143, 0.214, 0.286, 0.357, 0.429, 0.5], "energy_mJ_per_m2": [37.8, 147, 320, 544, 785, 983, 1058], "restoring_stress_GPa": [2.58, 5.01, 7.07, 8.39, 8.05, 5.24, 0.0], "expansion_along_the_normal_ang": [0.0, 0.0, 0.01, 0.04, 0.07, 0.1, 0.11], "largest_moment_muB": [0.0, 0.0, 0.0, 0.0, 0.0, 0.0, 0.09], "shortest_distance_across_the_plane_ang": ["Al–As 2.47", "Al–As 2.49", "Al–As 2.53", "Al–As 2.61", "Al–As 2.72", "Al–As 2.86", "Al–As 3.04"]}, "at_the_highest_point_r2SCAN": {"on_the_coarser_mesh_mJ_per_m2": 1057, "nearest_inequivalent_atoms": [{"element": "Al", "height_ang": -4.53, "neighbours_ang": "1 As at 2.448, 3 As at 2.470", "bader_charge_e": 2.08, "moment_muB": 0.01}, {"element": "As", "height_ang": -2.08, "neighbours_ang": "1 Al at 2.448, 3 Al at 2.501", "bader_charge_e": -2.06, "moment_muB": 0.03}, {"element": "Al", "height_ang": -1.14, "neighbours_ang": "3 As at 2.501, 2 As at 3.040", "bader_charge_e": 1.82, "moment_muB": 0.09}, {"element": "As", "height_ang": 1.14, "neighbours_ang": "3 Al at 2.486", "bader_charge_e": -1.96, "moment_muB": 0.02}, {"element": "Al", "height_ang": 2.04, "neighbours_ang": "3 As at 2.486, 1 As at 2.496", "bader_charge_e": 2.03, "moment_muB": 0.03}, {"element": "As", "height_ang": 4.54, "neighbours_ang": "3 Al at 2.456, 1 Al at 2.496", "bader_charge_e": -2.12, "moment_muB": 0.01}], "cell_ang": [[4.016, 0.0, 0.0], [2.008, 3.478, 0.0], [-1.004, -0.58, 23.065]], "atoms_ang": ["As 0.000 0.000 1.168", "Al 2.008 1.159 2.009", "As 2.008 1.159 4.457", "Al 4.016 2.318 5.308", "As 4.016 2.318 7.756", "Al 0.000 0.000 8.694", "As 3.012 1.739 10.976", "Al 5.019 2.898 11.874", "As 5.019 2.898 14.370", "Al 1.004 0.580 15.180", "As 1.004 0.580 17.658", "Al 3.012 1.739 18.479", "As 3.012 1.739 20.947", "Al 5.019 2.898 21.778"]}}, "free_path": {"highest_energy_mJ_per_m2": {"r2SCAN": 957, "HSE06": 932, "PBEsol": 755, "LDA": 789}, "agreement": "The methods agree on the sign. They span 202, or 24% of their mean size.", "its_share_of_the_vector": 0.5, "curve_r2SCAN": {"share_of_the_vector": [0.071, 0.143, 0.214, 0.286, 0.357, 0.429, 0.5, 0.571, 0.643, 0.714, 0.786, 0.857, 0.929], "energy_mJ_per_m2": [37.8, 145, 308, 509, 721, 891, 957, 891, 721, 509, 308, 145, 37.8], "restoring_stress_GPa": [2.57, 4.88, 6.56, 7.44, 7.02, 4.49, 0.0, -4.49, -7.02, -7.44, -6.56, -4.88, -2.57], "expansion_along_the_normal_ang": [0.0, 0.0, 0.01, 0.02, 0.02, 0.01, 0.0, 0.01, 0.02, 0.02, 0.01, 0.0, 0.0], "move_to_the_side_ang": [0.02, -0.03, -0.19, -0.38, -0.49, -0.6, -0.65, -0.6, -0.49, -0.38, -0.19, -0.03, 0.02], "largest_moment_muB": [0.0, 0.0, 0.0, 0.0, 0.0, 0.0, 0.07, 0.0, 0.0, 0.0, 0.0, 0.0, 0.0], "shortest_distance_across_the_plane_ang": ["Al–As 2.47", "Al–As 2.49", "Al–As 2.53", "Al–As 2.60", "Al–As 2.70", "Al–As 2.82", "Al–As 2.99", "Al–As 2.82", "Al–As 2.70", "Al–As 2.60", "Al–As 2.53", "Al–As 2.49", "Al–As 2.47"]}, "at_the_highest_point_r2SCAN": {"on_the_coarser_mesh_mJ_per_m2": 957, "nearest_inequivalent_atoms": [{"element": "Al", "height_ang": -4.45, "neighbours_ang": "1 As at 2.441, 3 As at 2.470", "bader_charge_e": 2.08, "moment_muB": 0.01}, {"element": "As", "height_ang": -2.01, "neighbours_ang": "1 Al at 2.441, 1 Al at 2.459, 2 Al at 2.514", "bader_charge_e": -2.06, "moment_muB": 0.02}, {"element": "Al", "height_ang": -1.09, "neighbours_ang": "1 As at 2.459, 2 As at 2.514, 2 As at 2.990", "bader_charge_e": 1.85, "moment_muB": 0.07}, {"element": "As", "height_ang": 1.09, "neighbours_ang": "1 Al at 2.466, 2 Al at 2.506, 2 Al at 2.990", "bader_charge_e": -1.98, "moment_muB": 0.02}, {"element": "Al", "height_ang": 2.0, "neighbours_ang": "1 As at 2.466, 1 As at 2.494, 2 As at 2.506", "bader_charge_e": 2.02, "moment_muB": 0.03}, {"element": "As", "height_ang": 4.5, "neighbours_ang": "3 Al at 2.456, 1 Al at 2.494", "bader_charge_e": -2.12, "moment_muB": 0.01}], "cell_ang": [[4.016, 0.0, 0.0], [2.008, 3.478, 0.0], [-1.564, -0.903, 22.95]], "atoms_ang": ["As 0.190 0.110 1.233", "Al 2.198 1.269 2.075", "As 2.206 1.274 4.522", "Al 4.215 2.433 5.376", "As 4.092 2.363 7.813", "Al 0.043 0.025 8.736", "As 2.691 1.553 10.912", "Al 4.674 2.698 11.827", "As 4.649 2.684 14.321", "Al 0.633 0.365 15.132", "As 0.642 0.371 17.609", "Al 2.650 1.530 18.431", "As 2.641 1.525 20.898", "Al 4.649 2.684 21.729"]}}, "perfect_crystal_r2SCAN": {"space_group": "F-43m (216)", "unstrained_cell_to_which_the_indices_refer": {"a_ang": 5.679, "b_ang": 5.679, "c_ang": 5.679, "alpha": 90.0, "beta": 90.0, "gamma": 90.0}, "bulk_modulus_at_fixed_shape_and_sites_GPa": 76, "unstrained_gap_eV": 1.81, "atoms": [{"element": "As", "neighbours_ang": "4 Al at 2.459", "bader_charge_e": -2.14}, {"element": "Al", "neighbours_ang": "4 As at 2.459", "bader_charge_e": 2.1}]}, "run_times": ["r²SCAN relaxation of the perfect crystal, in the DFT code (2 atoms): 7 s on 8 vCPUs (AMD EPYC).", "a search of paths of slip on the learned potential PET-MAD (8 atoms): 29 s on 16 vCPUs (AMD EPYC).", "r²SCAN single points of the perfect crystal, in the DFT code (14 atoms): 156 s on 8 vCPUs (AMD EPYC).", "r²SCAN relaxations and single points along a slip, in the DFT code, 3 runs (14 atoms): 342 to 1,487 s each on 16 vCPUs (AMD EPYC, AMD EPYC 9755, Intel Xeon 6975P-C).", "HSE06 single points on r²SCAN's structures, in the DFT code (14 atoms): 348 s on 16 vCPUs (AMD EPYC 9755).", "PBEsol search for the perfect crystal's volume, in the DFT code (2 atoms): 4 s on 8 vCPUs (AMD EPYC).", "PBEsol single points on r²SCAN's structures, in the DFT code (14 atoms): 63 s on 16 vCPUs (AMD EPYC).", "LDA search for the perfect crystal's volume, in the DFT code (2 atoms): 10 s on 8 vCPUs (Intel Xeon).", "LDA single points on r²SCAN's structures, in the DFT code (14 atoms): 58 s on 16 vCPUs (AMD EPYC)."]}